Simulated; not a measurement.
{"material": "F-43m VFeSb(110) on P-4m2 HgCdTe₂(100) [zincblende (110)]", "family": "junctions of semiconductors and insulators", "design": {"substrate": "HgCdTe2", "film": "VFeSb", "fit": 1}, "method": "One abrupt interface between two stoichiometric slabs in vacuum, at 0 K, with the film strained to the substrate. Indices are on the axes of each space group's standard setting. Each crystal was relaxed beforehand in r²SCAN+rVV10 in VASP. The learned potential PET-MAD ranked its faces and endings, and with D3 chose the arrangement, and but for magnetic metals and some other magnets set the film's thinning and inner displacements and each slab's far face, which DFT holds as they are. r²SCAN+rVV10 in our DFT code (PAW, 480 eV, dipole correction) relaxed up to 6 Å on each side of the interface, and the same atoms of each slab alone, for up to three pairs of endings. The values are those of the pair with the highest work of separation less the cost of its two cuts, which is the potential's less what the bare slabs gain in DFT. Band edges are those of the unstrained bulk crystals in HSE06, plus any spin–orbit shift from r²SCAN in VASP, lined up by the atoms' potentials in each slab's middle, and followed to the interface along any field there.", "check_against_measurements": {"summary": "The valence offsets were compared with published measurements on 103 pairs, whatever face was measured, and the conduction offsets on 40, many of them derived from measured gaps. They were 0.91 and 0.93 eV off (root mean square). Half of the valence offsets were within 0.38 eV, but 19 missed by over 1 eV, and the worst by 3.9 eV. Sorted afterwards, those with a face that is said to be made neutral by a partly filled plane, or with a warning of a field, did no better than predicting no change, and those with a gap of over 6 eV were about 1.2 eV off. The work and the dipole are unchecked. About a fifth of the library was added after this comparison: most of its magnets, ordered alloys and semimetals, every crystal of over 24 atoms, and those with Pr, Nd or a noble gas.", "properties": {"valence offset": {"bar": "missed, with a mean error in a change of 0.92 eV, against a bar of 0.35 and 1.76 for predicting no change", "least_change_taken_as_resolved": "0.95 eV"}, "conduction offset": {"bar": "missed, with a mean error in a change of 0.70 eV, against a bar of 0.35 and 1.42 for predicting no change", "least_change_taken_as_resolved": "0.95 eV"}}}, "known_limit": "Our DFT code often warns that a k-mesh, which is shifted off Γ, lacks the crystal's symmetry. For 107 bulk crystals with that warning, the HSE06 gaps were within 0.1 eV of VASP's. Its effect on the slabs is untested.", "warnings": ["Spin–orbit coupling may close or invert HgCdTe₂'s gap, which these edges don't allow for, so they may be out by a few tenths of an eV.", "Under this face, HgCdTe₂'s ordered cell has planes with unlike shares of Hg and Cd, where a random alloy's are alike. So its bare levels and the values belong to this ordering and ending, and needn't be the alloy's.", "HgCdTe₂ is a small ordered cell, which stands for a crystal whose mixed atoms are usually disordered. Its gap and band edges may differ from a random one's by a few tenths of an eV.", "Nothing tests how far the two crystals would react in time, or whether this interface could be grown. Other faces, endings or oxygen contents can give very different values."], "caution": "Some of these results are doubtful; see the notes after them.", "substrate": {"formula": "HgCdTe2", "space_group": "P-4m2", "lattice_lengths_A": [4.609, 4.609, 6.555], "face": "(100)", "cells_in_the_ending": 1, "outer_planes_before_relaxing": "HgTe, CdTe at 2.3 Å", "on_the_relaxed_bare_face": "each element's outermost atom lies at a depth of 0.0 Å for Te, 0.8 Å for Hg and 2.4 Å for Cd", "hse06_gap_eV": 0.43, "r2scan_rvv10_gap_without_spin_orbit_coupling_eV": 0.29, "spin_orbit_coupling_included": true, "bare_ionisation_energy_eV": 5.21, "bare_electron_affinity_eV": 4.78}, "film": {"formula": "VFeSb", "space_group": "F-43m", "lattice_lengths_A": [5.738, 5.738, 5.738], "face": "(110)", "cells_in_the_ending": 1, "outer_planes_before_relaxing": "VFeSb, VFeSb at 2.0 Å", "on_the_relaxed_bare_face": "each element's outermost atom lies at a depth of 0.0 Å for Sb, 0.5 Å for Fe and 0.5 Å for V", "note": "The lattice lengths are the unstrained crystal's, and the bare levels the strained film's.", "hse06_gap_eV": 1.44, "r2scan_rvv10_gap_without_spin_orbit_coupling_eV": 0.6, "spin_orbit_coupling_included": true, "bare_ionisation_energy_eV": 4.95, "bare_electron_affinity_eV": 3.5}, "fit": "4 cells of VFeSb(110) on 3 of HgCdTe₂(100), with [1-10] along [011], in 90.6 Å² and 192 atoms; the film is strained by −1.1% and −1.6% in the plane and +1.7% along its normal", "values": {"valence_offset_eV": 0.04, "conduction_offset_eV": 1.05, "work_of_separation_J_per_m2": 1.49, "shortest_distance_across_A": 2.45, "interface_dipole_eV": -0.23, "alignment": "between types I and II, as the two valence edges are nearly level"}, "standard_errors": {"valence_offset_eV": 0.2, "conduction_offset_eV": 0.2, "interface_dipole_eV": 0.2}, "definitions": {"valence_offset_eV": "The film's valence edge less the substrate's.", "conduction_offset_eV": "The film's conduction edge less the substrate's.", "work_of_separation_J_per_m2": "The energy to part the interface into two relaxed slabs, with the film still strained.", "shortest_distance_across_A": "The shortest distance between an atom of the substrate and one of the film.", "interface_dipole_eV": "How far joining raises the film's levels against the substrate's, from where a common vacuum level puts them.", "standard_errors": "Rough allowances for tied endings, a field in a slab, charge in r²SCAN's bands or a semimetal's gap on the k-mesh. They aren't statistical, and leave out the method's own error."}, "search": ["the learned potential PET-MAD, with D3's dispersion, relaxed 32 placings of 2 pairs of endings, and has a work of separation of 1.54 J/m² for this one", "HgCdTe₂ ends, before relaxing and in one cell of its face, in HgTe, CdTe at 2.3 Å", "VFeSb ends, before relaxing and in one cell of its face, in VFeSb, VFeSb at 2.0 Å", "HgCdTe₂'s indices are on its ordered cell's axes, and its (100) is the (110) face of its parent zincblende"], "other_endings": ["in the same DFT with HgCdTe₂ ending in CdTe, HgTe at 2.3 Å, which ranks 0.23 J/m² behind: valence offset +0.20 eV, conduction offset +1.21 eV, dipole +0.05 eV and work of separation 1.26 J/m², with a bare ionisation energy of 5.10 eV for HgCdTe₂ and Fe–Cd nearest across (its joined cell's furthest atom, of Cd, moved 1.56 Å; less sure, for charge in r²SCAN's own bands, states deep in a bare slab's gap, a rearranged joined cell and the start of a reaction or of mixing)"], "bonding": "shortest distance across 2.45 Å (Fe–Te, the film's atom first); contacts within 1.17 times their covalent radii and 0.7 Å of both atoms' shortest: Fe–Te 3.3 per nm² at 2.45–2.66 Å, Fe–Hg 2.2 per nm² at 2.50–2.68 Å, V–Te 4.4 per nm² at 2.75–2.90 Å, Sb–Hg 2.2 per nm² at 2.80–3.10 Å, V–Hg 5.5 per nm² at 2.85–3.07 Å", "structure": {"cell_A": [[4.609, 6.555, 0.0], [-9.218, 6.555, 0.0], [0.0, 0.0, 57.6]], "symbols": "Cd Te Hg Te Cd Te Hg Te Cd Te Hg Te Cd Te Hg Te Cd Te Hg Te Cd Te Hg Te Cd Te Hg Te Cd Te Hg Te Cd Te Hg Te Cd Te Hg Te Cd Te Hg Te Cd Te Hg Te Cd Te Hg Te Cd Te Hg Te Cd Te Hg Te V Fe Sb V Fe Sb V Fe Sb V Fe Sb V Fe Sb V Fe Sb V Fe Sb V Fe Sb V Fe Sb V Fe Sb V Fe Sb V Fe Sb V Fe Sb V Fe Sb V Fe Sb V Fe Sb V Fe Sb V Fe Sb V Fe Sb V Fe Sb V Fe Sb V Fe Sb V Fe Sb V Fe Sb V Fe Sb V Fe Sb V Fe Sb V Fe Sb V Fe Sb V Fe Sb V Fe Sb V Fe Sb V Fe Sb V Fe Sb V Fe Sb V Fe Sb V Fe Sb V Fe Sb V Fe Sb V Fe Sb V Fe Sb V Fe Sb V Fe Sb V Fe Sb", "substrate_atoms": 60, "positions_from_the_learned_potential_A": [[-2.3, 9.4, 7.61], [-4.61, 8.07, 6.79], [-4.61, 6.68, 9.21], [-6.91, 4.98, 9.38], [-2.3, 9.83, 11.63], [-4.61, 8.2, 11.63], [-4.61, 6.56, 13.94], [-2.3, 11.46, 13.94], [-2.3, 9.83, 16.24], [-4.61, 8.2, 16.24], [-4.61, 6.56, 18.54], [-2.3, 11.46, 18.54], [-2.3, 9.83, 20.85], [-4.61, 8.2, 20.85], [-4.61, 6.56, 23.15], [-2.3, 11.46, 23.15], [-2.38, 10.15, 25.63], [-4.44, 8.28, 25.4], [-3.41, 6.88, 27.56], [-6.54, 5.72, 27.37], [-6.91, 9.4, 7.61], [0.0, 1.51, 6.79], [0.0, 0.12, 9.21], [2.31, 4.98, 9.38], [2.3, 3.28, 11.63], [-0.0, 1.65, 11.63], [0.0, 0.0, 13.94], [2.3, 4.91, 13.94], [2.3, 3.28, 16.24], [-0.0, 1.65, 16.24], [0.0, 0.0, 18.54], [2.3, 4.91, 18.54], [2.3, 3.28, 20.85], [-0.0, 1.65, 20.85], [0.0, 0.0, 23.15], [2.3, 4.91, 23.15], [-6.88, 9.76, 25.41], [-0.06, 1.73, 25.57], [0.4, 1.1, 28.27], [-6.04, 10.57, 28.19], [-2.3, 2.85, 7.61], [0.0, 8.07, 6.79], [0.0, 6.68, 9.21], [-2.3, 4.98, 9.38], [-2.3, 3.28, 11.63], [0.0, 8.2, 11.63], [0.0, 6.56, 13.94], [-2.3, 4.91, 13.94], [-2.3, 3.28, 16.24], [0.0, 8.2, 16.24], [0.0, 6.56, 18.54], [-2.3, 4.91, 18.54], [-2.3, 3.28, 20.85], [0.0, 8.2, 20.85], [0.0, 6.56, 23.15], [-2.3, 4.91, 23.15], [-2.39, 3.27, 25.43], [-0.18, 8.32, 25.27], [-0.53, 7.12, 27.73], [-3.48, 3.82, 28.1], [-4.61, 12.03, 50.38], [-0.07, 6.34, 50.39], [2.34, 7.09, 50.81], [1.04, 5.55, 48.66], [3.37, 6.35, 48.57], [-5.86, 10.47, 48.44], [-4.7, 12.1, 46.43], [-0.12, 6.38, 46.41], [2.22, 7.18, 46.52], [1.03, 5.56, 44.42], [3.31, 6.4, 44.42], [-5.88, 10.48, 44.42], [-4.73, 12.12, 42.36], [-0.15, 6.4, 42.36], [2.19, 7.2, 42.35], [1.03, 5.56, 40.29], [3.31, 6.4, 40.29], [-5.88, 10.48, 40.29], [-4.73, 12.12, 38.23], [-0.15, 6.4, 38.23], [2.19, 7.2, 38.23], [1.03, 5.56, 36.17], [3.31, 6.4, 36.17], [-5.88, 10.48, 36.17], [-4.72, 12.13, 34.13], [-0.14, 6.38, 34.14], [2.2, 7.19, 34.09], [1.05, 5.56, 32.02], [3.35, 6.35, 32.06], [-5.86, 10.46, 32.15], [-4.68, 12.0, 30.08], [-0.14, 6.41, 30.09], [2.29, 7.09, 29.9], [0.0, 8.75, 50.38], [-4.68, 9.62, 50.39], [-2.27, 10.37, 50.81], [-3.56, 8.83, 48.66], [-1.24, 9.63, 48.57], [-1.25, 7.19, 48.44], [-0.09, 8.82, 46.43], [-4.73, 9.65, 46.41], [-2.39, 10.46, 46.52], [-3.58, 8.84, 44.42], [-1.3, 9.67, 44.42], [-1.27, 7.2, 44.42], [-0.12, 8.84, 42.36], [-4.76, 9.67, 42.36], [-2.42, 10.48, 42.35], [-3.58, 8.84, 40.29], [-1.3, 9.67, 40.29], [-1.27, 7.2, 40.29], [-0.12, 8.84, 38.23], [-4.76, 9.67, 38.23], [-2.42, 10.48, 38.23], [-3.58, 8.84, 36.17], [-1.3, 9.67, 36.17], [-1.27, 7.2, 36.17], [-0.1, 8.84, 34.13], [-4.73, 9.64, 34.16], [-2.41, 10.47, 34.1], [-3.56, 8.85, 32.04], [-1.24, 9.68, 32.07], [-1.27, 7.2, 32.09], [0.02, 8.79, 30.1], [-4.71, 9.66, 30.15], [-2.31, 10.29, 29.85], [-6.91, 8.75, 50.38], [-2.37, 3.06, 50.39], [0.04, 3.82, 50.81], [-1.26, 2.27, 48.66], [1.06, 3.08, 48.57], [-8.16, 7.19, 48.44], [-7.0, 8.82, 46.43], [-2.42, 3.1, 46.41], [-0.08, 3.9, 46.52], [-1.27, 2.29, 44.42], [1.0, 3.12, 44.42], [-8.18, 7.2, 44.42], [-7.04, 8.84, 42.36], [-2.46, 3.12, 42.36], [-0.12, 3.92, 42.35], [-1.27, 2.29, 40.29], [1.0, 3.12, 40.29], [-8.18, 7.2, 40.29], [-7.04, 8.84, 38.23], [-2.46, 3.12, 38.23], [-0.12, 3.92, 38.23], [-1.27, 2.29, 36.17], [1.0, 3.12, 36.17], [-8.18, 7.2, 36.17], [-7.03, 8.81, 34.13], [-2.43, 3.11, 34.16], [-0.1, 3.91, 34.08], [-1.24, 2.26, 32.01], [1.06, 3.08, 32.04], [-8.14, 7.16, 32.03], [-6.99, 8.87, 30.09], [-2.34, 3.05, 30.17], [-0.01, 3.91, 29.9], [-2.3, 5.48, 50.38], [-6.98, 6.34, 50.39], [-4.57, 7.09, 50.81], [-5.87, 5.55, 48.66], [-3.54, 6.35, 48.57], [-3.55, 3.91, 48.44], [-2.4, 5.54, 46.43], [-7.03, 6.38, 46.41], [-4.69, 7.18, 46.52], [-5.88, 5.56, 44.42], [-3.61, 6.4, 44.42], [-3.57, 3.92, 44.42], [-2.43, 5.56, 42.36], [-7.06, 6.4, 42.36], [-4.73, 7.2, 42.35], [-5.88, 5.56, 40.29], [-3.61, 6.4, 40.29], [-3.57, 3.92, 40.29], [-2.43, 5.56, 38.23], [-7.06, 6.4, 38.23], [-4.73, 7.2, 38.23], [-5.88, 5.56, 36.17], [-3.61, 6.4, 36.17], [-3.57, 3.92, 36.17], [-2.4, 5.56, 34.13], [-7.06, 6.38, 34.12], [-4.72, 7.17, 34.09], [-5.88, 5.48, 31.98], [-3.59, 6.37, 32.05], [-3.52, 3.93, 32.11], [-2.34, 5.56, 29.93], [-7.14, 6.32, 29.86], [-4.75, 7.18, 30.04]], "relaxed_positions_A": [[-2.3, 9.4, 7.61], [-4.61, 8.07, 6.79], [-4.61, 6.68, 9.21], [-6.91, 4.98, 9.38], [-2.3, 9.83, 11.63], [-4.61, 8.2, 11.63], [-4.61, 6.56, 13.94], [-2.3, 11.46, 13.94], [-2.3, 9.83, 16.24], [-4.61, 8.2, 16.24], [-4.61, 6.56, 18.54], [-2.3, 11.46, 18.54], [-2.3, 9.83, 20.85], [-4.61, 8.2, 20.85], [-4.61, 6.56, 23.15], [-2.3, 11.46, 23.15], [-2.22, 10.18, 25.71], [-4.32, 8.33, 25.31], [-3.79, 6.66, 27.49], [-6.7, 5.9, 27.28], [-6.91, 9.4, 7.61], [0.0, 1.51, 6.79], [0.0, 0.12, 9.21], [2.31, 4.98, 9.38], [2.3, 3.28, 11.63], [0.0, 1.65, 11.63], [0.0, 0.0, 13.94], [2.3, 4.91, 13.94], [2.3, 3.28, 16.24], [0.0, 1.65, 16.24], [0.0, 0.0, 18.54], [2.3, 4.91, 18.54], [2.3, 3.28, 20.85], [0.0, 1.65, 20.85], [0.0, 0.0, 23.15], [2.3, 4.91, 23.15], [-6.81, 9.71, 25.42], [-0.0, 1.7, 25.55], [0.23, 1.23, 28.37], [-6.03, 10.59, 28.15], [-2.3, 2.85, 7.61], [0.0, 8.07, 6.79], [0.0, 6.68, 9.21], [-2.3, 4.98, 9.38], [-2.3, 3.28, 11.63], [0.0, 8.2, 11.63], [0.0, 6.56, 13.94], [-2.3, 4.91, 13.94], [-2.3, 3.28, 16.24], [0.0, 8.2, 16.24], [0.0, 6.56, 18.54], [-2.3, 4.91, 18.54], [-2.3, 3.28, 20.85], [0.0, 8.2, 20.85], [0.0, 6.56, 23.15], [-2.3, 4.91, 23.15], [-2.33, 3.18, 25.36], [-0.14, 8.26, 25.29], [-0.86, 7.19, 27.78], [-3.4, 3.79, 28.0], [-4.57, 12.05, 50.39], [-0.03, 6.36, 50.4], [2.38, 7.11, 50.82], [1.08, 5.57, 48.67], [3.4, 6.37, 48.58], [-5.82, 10.48, 48.45], [-4.67, 12.12, 46.44], [-0.08, 6.39, 46.42], [2.26, 7.2, 46.53], [1.07, 5.58, 44.43], [3.34, 6.42, 44.43], [-5.84, 10.5, 44.43], [-4.7, 12.14, 42.36], [-0.12, 6.42, 42.36], [2.22, 7.22, 42.36], [1.07, 5.58, 40.3], [3.34, 6.42, 40.3], [-5.84, 10.5, 40.3], [-4.7, 12.14, 38.24], [-0.12, 6.42, 38.24], [2.22, 7.22, 38.24], [1.07, 5.58, 36.17], [3.34, 6.42, 36.17], [-5.84, 10.5, 36.17], [-4.69, 12.15, 34.14], [-0.12, 6.42, 34.12], [2.22, 7.23, 34.11], [1.04, 5.61, 32.03], [3.34, 6.41, 32.05], [-5.87, 10.52, 32.16], [-4.71, 12.08, 30.07], [-0.21, 6.48, 30.1], [2.23, 7.18, 29.93], [0.04, 8.77, 50.39], [-4.64, 9.64, 50.4], [-2.23, 10.39, 50.82], [-3.53, 8.85, 48.67], [-1.2, 9.65, 48.58], [-1.21, 7.21, 48.45], [-0.06, 8.84, 46.44], [-4.69, 9.67, 46.42], [-2.35, 10.47, 46.53], [-3.54, 8.86, 44.43], [-1.27, 9.69, 44.43], [-1.23, 7.22, 44.43], [-0.09, 8.86, 42.36], [-4.72, 9.69, 42.36], [-2.39, 10.5, 42.36], [-3.54, 8.86, 40.3], [-1.27, 9.69, 40.3], [-1.23, 7.22, 40.3], [-0.09, 8.86, 38.24], [-4.72, 9.69, 38.24], [-2.39, 10.5, 38.24], [-3.54, 8.86, 36.17], [-1.27, 9.69, 36.17], [-1.23, 7.22, 36.17], [-0.08, 8.87, 34.14], [-4.71, 9.68, 34.14], [-2.39, 10.5, 34.11], [-3.57, 8.92, 32.04], [-1.24, 9.73, 32.04], [-1.29, 7.26, 32.12], [-0.06, 8.87, 30.1], [-4.76, 9.74, 30.14], [-2.34, 10.38, 29.85], [-6.88, 8.77, 50.39], [-2.34, 3.08, 50.4], [0.07, 3.83, 50.82], [-1.22, 2.29, 48.67], [1.1, 3.1, 48.58], [-8.13, 7.21, 48.45], [-6.97, 8.84, 46.44], [-2.39, 3.12, 46.42], [-0.05, 3.92, 46.53], [-1.24, 2.3, 44.43], [1.04, 3.14, 44.43], [-8.15, 7.22, 44.43], [-7.0, 8.86, 42.36], [-2.42, 3.14, 42.36], [-0.08, 3.94, 42.36], [-1.24, 2.3, 40.3], [1.04, 3.14, 40.3], [-8.15, 7.22, 40.3], [-7.0, 8.86, 38.24], [-2.42, 3.14, 38.24], [-0.08, 3.94, 38.24], [-1.24, 2.3, 36.17], [1.04, 3.14, 36.17], [-8.15, 7.22, 36.17], [-7.0, 8.84, 34.13], [-2.42, 3.14, 34.14], [-0.07, 3.94, 34.1], [-1.24, 2.3, 32.02], [1.06, 3.12, 32.02], [-8.16, 7.21, 32.05], [-7.0, 8.91, 30.09], [-2.37, 3.13, 30.12], [-0.03, 3.98, 29.93], [-2.27, 5.49, 50.39], [-6.95, 6.36, 50.4], [-4.53, 7.11, 50.82], [-5.83, 5.57, 48.67], [-3.51, 6.37, 48.58], [-3.52, 3.93, 48.45], [-2.36, 5.56, 46.44], [-7.0, 6.39, 46.42], [-4.66, 7.2, 46.53], [-5.85, 5.58, 44.43], [-3.57, 6.42, 44.43], [-3.54, 3.94, 44.43], [-2.39, 5.58, 42.36], [-7.03, 6.42, 42.36], [-4.69, 7.22, 42.36], [-5.85, 5.58, 40.3], [-3.57, 6.42, 40.3], [-3.54, 3.94, 40.3], [-2.39, 5.58, 38.24], [-7.03, 6.42, 38.24], [-4.69, 7.22, 38.24], [-5.85, 5.58, 36.17], [-3.57, 6.42, 36.17], [-3.54, 3.94, 36.17], [-2.39, 5.58, 34.14], [-7.03, 6.41, 34.11], [-4.69, 7.21, 34.09], [-5.88, 5.53, 31.97], [-3.59, 6.4, 32.01], [-3.51, 3.97, 32.1], [-2.35, 5.64, 29.97], [-7.22, 6.42, 29.84], [-4.76, 7.27, 30.04]], "largest_force_eV_per_A": 0.042}, "notes_on_the_results": {"warnings": ["The slab of VFeSb carries a field, by which its levels are put 0.13 eV lower at the interface than in its middle. The values are less sure for that.", "Alone, the slab of VFeSb has states deep in its gap, as a face that isn't fully reconstructed does. Its bare levels, the dipole and the work may therefore be far from a real surface's, and so may the line-up where the crystals hardly bond.", "In r²SCAN's narrower gaps the two crystals' bands overlap, so charge that passes between them may make the offsets too small.", "The joined cell has rearranged, moving an atom of Te in HgCdTe₂ by 1.6 Å, and another search could end elsewhere.", "The crystals have begun to react or mix, and the values include that. These atoms have lost at least half of their shortest bonds to their own crystal, and are bonded to the other: 1 Te of HgCdTe₂ (from Hg to Fe) and 1 Hg of HgCdTe₂ (from Te to Fe)."]}, "run_times": ["structure search with the learned potential PET-MAD and D3 (192 atoms): 362 s on 16 vCPUs (Intel Xeon).", "r²SCAN+rVV10 potentials and edges of a bulk crystal in our DFT code, 2 runs (3 to 4 atoms): 4 to 7 s each on 16 vCPUs (AMD EPYC, Intel Xeon).", "HSE06 band edges of a bulk crystal in our DFT code, 2 runs (3 to 4 atoms): 8 to 13 s each on 16 vCPUs (AMD EPYC).", "r²SCAN+rVV10 relaxation of a slab in our DFT code, 5 runs (60 to 192 atoms): 112 to 2,567 s each on 16 vCPUs (Intel Xeon).", "r²SCAN+rVV10 single point of a slab in our DFT code, 5 runs (60 to 192 atoms): 132 to 800 s each on 16 vCPUs (Intel Xeon)."]}